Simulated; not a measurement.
{"series": "Core-level shifts of the host's atoms around a guest on a site of In next to Se on a site of P in zinc-blende InP", "what_changes": "the guest and the charge, and with them at times the shape or the kind of site", "about": "These values are gathered from the members' own records, and the series may have further members that aren't given here. A pair of members is compared in the methods that have both. The methods disagree on it if two put it in opposite orders, each by more than any stated margin, and it's otherwise too close to tell if one is within that margin. Signs are counted likewise. A percentage is null where the mean size is within the margin. Agreement between methods doesn't show that they're right.", "quantities": [{"quantity": "the In 3d shift of the defect's own In, or else of the one whose bonds it changes most, or if our count of bonds finds none, of the one within 5.5 Å that has the largest initial-state shift, against its own site in the perfect crystal (or, if it's on none, the mean of the sites), in eV", "methods_and_checks": ["Each is a ΔSCF shift in VASP, with a whole core hole, on r²SCAN's structure in a cell of 216 sites, and is positive for a higher binding energy. A small v is a vacancy. This method missed its lab check: r²SCAN's shifts of hosts' atoms were a mean 56% off those measured for the same bonds at surfaces, at interfaces and in films, mostly too large at charged defects and too small at neutral ones, and its shifts of guests were 89% off. That of Si–H in silicon had the wrong sign, and no metal's line was checked. With one k-point, atoms that should be alike beside a deep defect in silicon can differ in their places and shifts, and the most shifted of them is the one given. This host's narrow gap probably gives it the same error."], "members": [{"member": "Be_In–Se_P(0)", "note": "The In is on or near a site of its own, 2.7 Å from the nearest part of the defect, and has 3 P at 2.54 to 2.55 Å and 1 Se at 2.71 Å.", "r²SCAN": 0.28, "HSE06": 0.29, "PBEsol": 0.24}, {"member": "Cd_In–Se_P(0)", "note": "The In is on or near a site of its own, 2.7 Å from the nearest part of the defect, and has 3 P at 2.54 Å and 1 Se at 2.68 Å.", "r²SCAN": 0.28, "HSE06": 0.29, "PBEsol": 0.24}, {"member": "Mg_In–Se_P(0)", "note": "The In is on or near a site of its own, 2.7 Å from the nearest part of the defect, and has 3 P at 2.54 Å and 1 Se at 2.70 Å.", "r²SCAN": 0.31, "HSE06": 0.32, "PBEsol": 0.27}], "agreement": {"margin": 0.1, "all methods": {"on_each_member's_sign": {"agree": 3, "disagree": 0}, "on_each_pair's_order": {"agree": 0, "disagree": 0, "too_close_to_tell": 3}}, "HSE06 against r²SCAN": {"on_each_member's_sign": {"agree": 3, "disagree": 0}, "on_each_pair's_order": {"agree": 0, "disagree": 0, "too_close_to_tell": 3}, "mean_difference": 0.01, "mean_absolute_difference_as_percent_of_the_mean_size": 3.4, "mean_absolute_difference_in_changes_between_members_as_percent_of_their_mean_size": null}, "PBEsol against r²SCAN": {"on_each_member's_sign": {"agree": 3, "disagree": 0}, "on_each_pair's_order": {"agree": 0, "disagree": 0, "too_close_to_tell": 3}, "mean_difference": -0.04, "mean_absolute_difference_as_percent_of_the_mean_size": 13.8, "mean_absolute_difference_in_changes_between_members_as_percent_of_their_mean_size": null}}}]}